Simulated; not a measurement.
{"series": "Ordered monolayers: R = octadecyl; bare Ru(10-10); 4.36 molecules per nm²", "what_changes": "the head", "about": "These values are gathered from the members' own records, and the series may have further members that aren't given here. A pair of members is compared in the methods that have both. The methods disagree on it if two put it in opposite orders, each by more than any stated margin, and it's otherwise too close to tell if one is within that margin. Signs are counted likewise. A percentage is null where the mean size is within the margin. Agreement between methods doesn't show that they're right.", "quantities": [{"quantity": "the energy of the equation, per molecule, in eV", "methods_and_checks": ["Plane-wave PAW DFT in VASP 6.6.1, at 0 K with no vibrations. rev-vdW-DF2 relaxed the structures, and r²SCAN+rVV10, optB88-vdW and BEEF-vdW are single points on those. These calculations missed our marks against measured monolayers, as their changes of work function are off by 69 to 87%, mostly too negative, and their energies are unchecked. A second, harder search of 55 random layers found a packing over 0.1 eV lower for 3 of them, by up to 0.3 eV (16%). It moved their changes of work function, which depend strongly on the packing, by about 0.14 eV (12%) on average, and by up to 1.6 eV."], "members": [{"member": "R–COOH → RCOO* + ½ H₂", "rev-vdW-DF2": -3.33, "r²SCAN+rVV10": -3.48, "optB88-vdW": -4.04, "BEEF-vdW": -2.8}, {"member": "R–NH₂ → RNH₂*", "rev-vdW-DF2": -2.74, "r²SCAN+rVV10": -2.89, "optB88-vdW": -3.35, "BEEF-vdW": -1.99}, {"member": "R–PO(OH)₂ → RPO₃H* + ½ H₂", "rev-vdW-DF2": -3.87, "r²SCAN+rVV10": -4.08, "optB88-vdW": -4.62, "BEEF-vdW": -3.17}, {"member": "R–SH → RS* + ½ H₂", "rev-vdW-DF2": -3.9, "r²SCAN+rVV10": -4.05, "optB88-vdW": -4.48, "BEEF-vdW": -3.19}], "agreement": {"margin": 0.1, "all methods": {"on_each_member's_sign": {"agree": 4, "disagree": 0}, "on_each_pair's_order": {"agree": 5, "disagree": 0, "too_close_to_tell": 1}}, "r²SCAN+rVV10 against rev-vdW-DF2": {"on_each_member's_sign": {"agree": 4, "disagree": 0}, "on_each_pair's_order": {"agree": 5, "disagree": 0, "too_close_to_tell": 1}, "mean_difference": -0.165, "mean_absolute_difference_as_percent_of_the_mean_size": 4.8, "mean_absolute_difference_in_changes_between_members_as_percent_of_their_mean_size": 4.5}, "optB88-vdW against rev-vdW-DF2": {"on_each_member's_sign": {"agree": 4, "disagree": 0}, "on_each_pair's_order": {"agree": 5, "disagree": 0, "too_close_to_tell": 1}, "mean_difference": -0.663, "mean_absolute_difference_as_percent_of_the_mean_size": 19.1, "mean_absolute_difference_in_changes_between_members_as_percent_of_their_mean_size": 15.2}, "BEEF-vdW against rev-vdW-DF2": {"on_each_member's_sign": {"agree": 4, "disagree": 0}, "on_each_pair's_order": {"agree": 5, "disagree": 0, "too_close_to_tell": 1}, "mean_difference": 0.673, "mean_absolute_difference_as_percent_of_the_mean_size": 19.4, "mean_absolute_difference_in_changes_between_members_as_percent_of_their_mean_size": 16.7}}}, {"quantity": "the change of work function, in eV", "methods_and_checks": ["Plane-wave PAW DFT in VASP 6.6.1, at 0 K with no vibrations. rev-vdW-DF2 relaxed the structures, and r²SCAN+rVV10, optB88-vdW and BEEF-vdW are single points on those. These calculations missed our marks against measured monolayers, as their changes of work function are off by 69 to 87%, mostly too negative, and their energies are unchecked. A second, harder search of 55 random layers found a packing over 0.1 eV lower for 3 of them, by up to 0.3 eV (16%). It moved their changes of work function, which depend strongly on the packing, by about 0.14 eV (12%) on average, and by up to 1.6 eV."], "members": [{"member": "R–COOH → RCOO* + ½ H₂", "rev-vdW-DF2": -1.38, "r²SCAN+rVV10": -1.36, "optB88-vdW": -1.34, "BEEF-vdW": -1.19}, {"member": "R–NH₂ → RNH₂*", "rev-vdW-DF2": -2.75, "r²SCAN+rVV10": -2.78, "optB88-vdW": -2.74, "BEEF-vdW": -2.69}, {"member": "R–PO(OH)₂ → RPO₃H* + ½ H₂", "rev-vdW-DF2": -1.55, "r²SCAN+rVV10": -1.48, "optB88-vdW": -1.51, "BEEF-vdW": -1.35}, {"member": "R–SH → RS* + ½ H₂", "rev-vdW-DF2": -1.13, "r²SCAN+rVV10": -1.05, "optB88-vdW": -1.1, "BEEF-vdW": -0.96}], "agreement": {"margin": 0.3, "all methods": {"on_each_member's_sign": {"agree": 4, "disagree": 0}, "on_each_pair's_order": {"agree": 4, "disagree": 0, "too_close_to_tell": 2}}, "r²SCAN+rVV10 against rev-vdW-DF2": {"on_each_member's_sign": {"agree": 4, "disagree": 0}, "on_each_pair's_order": {"agree": 4, "disagree": 0, "too_close_to_tell": 2}, "mean_difference": 0.035, "mean_absolute_difference_as_percent_of_the_mean_size": 2.9, "mean_absolute_difference_in_changes_between_members_as_percent_of_their_mean_size": 7.6}, "optB88-vdW against rev-vdW-DF2": {"on_each_member's_sign": {"agree": 4, "disagree": 0}, "on_each_pair's_order": {"agree": 4, "disagree": 0, "too_close_to_tell": 2}, "mean_difference": 0.03, "mean_absolute_difference_as_percent_of_the_mean_size": 1.8, "mean_absolute_difference_in_changes_between_members_as_percent_of_their_mean_size": 2.0}, "BEEF-vdW against rev-vdW-DF2": {"on_each_member's_sign": {"agree": 4, "disagree": 0}, "on_each_pair's_order": {"agree": 4, "disagree": 0, "too_close_to_tell": 2}, "mean_difference": 0.155, "mean_absolute_difference_as_percent_of_the_mean_size": 9.1, "mean_absolute_difference_in_changes_between_members_as_percent_of_their_mean_size": 8.7}}}]}